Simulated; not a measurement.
{"property": "energy of slip along a plane", "host": "Cu", "host_structure": "fcc", "slip": "slip by 1/2[1 1 0] on (0 0 1)", "series": ["The slip by 1/2[1 1 0] on (0 0 1) in fcc crystals", "Slip in fcc Cu"], "definition": "It's the generalised stacking-fault energy: the excess over the perfect crystal, for each unit of area, as the crystal above a plane slips on that below. Its highest value is the unstable fault energy, and isn't a dislocation's Peierls barrier. On the straight path the atoms and the cell relax only along the normal. Its second half mirrors its first. No atom relaxes along the vector, and the plane keeps its smallest cell, so a lower route may exist.", "method": "r²SCAN, with plane waves and PAW, in a leaning periodic cell of 12 atoms with no vacuum, and one slip plane in its 21 Å. The learned potential PET-MAD mapped 99 shifts, up to 0.9 Å to either side of the straight path. It found no route over 4% lower, and r²SCAN's top fell by under 2% when it was shaken and freed sideways. The plane waves faded out smoothly about a cutoff of 450 eV, with Gaussian smearing of 0.2 eV, and energies are taken to zero width. It was relaxed on 18×18×2 (generalised) k-points, and its energy is on 34×34×4 (generalised). The DFT code's search for lower electronic states ran on each final structure, and included magnetic ones. PBEsol, RPBE and LDA repeated the highest points as single points on r²SCAN's structures, at 360, 360 and 360 eV. The structures were scaled by 0.997 for PBEsol, 1.027 for RPBE and 0.984 for LDA, which brings the pure host to that functional's own volume. There is no spin–orbit coupling, and no vibration or temperature. Neighbours are listed out to 3.08 Å, or to 1.22 times the nearest one's distance if that is more.", "known_errors": "The energy of slip hasn't been checked against measurements. Cells half as long again moved six curves' tops by 0.3% on average. A search on a wider grid, with about four times the points, found no lower unbroken path for any of 20 curves drawn at random.", "geometry_r2SCAN": {"vector_in_the_printed_cells_ang": [0.0, 2.528, 0.0], "its_length_ang": 2.528, "gap_between_the_atomic_planes_ang": 1.788}, "straight_path": {"highest_energy_mJ_per_m2": {"r2SCAN": 851, "PBEsol": 885, "RPBE": 690, "LDA": 925}, "agreement": "The methods agree on the sign. They span 235, or 28% of their mean size.", "its_share_of_the_vector": 0.5, "steepest_slope_r2SCAN_GPa": 11.32, "curve_r2SCAN": {"share_of_the_vector": [0.1, 0.2, 0.3, 0.4, 0.5], "energy_mJ_per_m2": [138, 415, 655, 803, 851], "restoring_stress_GPa": [9.74, 10.88, 7.7, 3.83, 0.0], "expansion_along_the_normal_ang": [0.05, 0.15, 0.24, 0.29, 0.31], "shortest_distance_across_the_plane_ang": ["Cu–Cu 2.45", "Cu–Cu 2.43", "Cu–Cu 2.44", "Cu–Cu 2.45", "Cu–Cu 2.45"]}, "at_the_highest_point_r2SCAN": {"on_the_coarser_mesh_mJ_per_m2": 849, "nearest_inequivalent_atoms": [{"element": "Cu", "height_ang": -4.62, "neighbours_ang": "12 Cu at 2.528", "bader_charge_e": 0.0}, {"element": "Cu", "height_ang": -2.84, "neighbours_ang": "12 Cu at 2.528", "bader_charge_e": 0.0}, {"element": "Cu", "height_ang": -1.05, "neighbours_ang": "2 Cu at 2.454, 8 Cu at 2.527", "bader_charge_e": 0.0}], "cell_ang": [[2.528, 0.0, 0.0], [0.0, 2.528, 0.0], [0.0, -1.264, 21.768]], "atoms_ang": ["Cu 1.264 1.264 0.820", "Cu 0.000 0.000 2.609", "Cu 1.264 1.264 4.397", "Cu 0.000 0.000 6.185", "Cu 1.264 1.264 7.974", "Cu 0.000 0.000 9.758", "Cu 1.264 0.000 11.861", "Cu 0.000 1.264 13.645", "Cu 1.264 0.000 15.434", "Cu 0.000 1.264 17.222", "Cu 1.264 0.000 19.010", "Cu 0.000 1.264 20.799"]}}, "perfect_crystal_r2SCAN": {"space_group": "Fm-3m (225)", "unstrained_cell_to_which_the_indices_refer": {"a_ang": 3.576, "b_ang": 3.576, "c_ang": 3.576, "alpha": 90.0, "beta": 90.0, "gamma": 90.0}, "bulk_modulus_at_fixed_shape_and_sites_GPa": 162, "atoms": [{"element": "Cu", "neighbours_ang": "12 Cu at 2.528", "bader_charge_e": 0.0}]}, "run_times": ["r²SCAN relaxation of the perfect crystal, in the DFT code (1 atoms): 12 s on 8 vCPUs (AMD EPYC).", "a search of paths of slip on the learned potential PET-MAD (7 atoms): 23 s on 16 vCPUs (AMD EPYC).", "r²SCAN single points of the perfect crystal, in the DFT code (12 atoms): 99 s on 8 vCPUs (AMD EPYC).", "r²SCAN relaxations and single points along a slip, in the DFT code (12 atoms): 604 s on 16 vCPUs (AMD EPYC).", "r²SCAN relaxations and single points along a slip, in the DFT code, in which at least one calculation stopped for want of memory (12 atoms): 384 s on 16 vCPUs (AMD EPYC).", "PBEsol search for the perfect crystal's volume, in the DFT code (1 atoms): 4 s on 8 vCPUs (AMD EPYC).", "PBEsol single points on r²SCAN's structures, in the DFT code (12 atoms): 54 s on 16 vCPUs (AMD EPYC).", "RPBE search for the perfect crystal's volume, in the DFT code (1 atoms): 6 s on 8 vCPUs (AMD EPYC).", "RPBE single points on r²SCAN's structures, in the DFT code (12 atoms): 76 s on 16 vCPUs (AMD EPYC).", "LDA search for the perfect crystal's volume, in the DFT code (1 atoms): 4 s on 8 vCPUs (AMD EPYC).", "LDA single points on r²SCAN's structures, in the DFT code (12 atoms): 56 s on 16 vCPUs (AMD EPYC)."]}